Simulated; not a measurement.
{"formula": "Ba2BN2F", "space_group": "Pnma", "property": "lattice thermal conductivity", "of": {"temperature_K": 300}, "method": {"name": "the phonons' Boltzmann equation with three-phonon, four-phonon and isotope scattering, and wave-like tunnelling between branches, on forces from r²SCAN", "program": "The DFT code, and phono3py 4.13, with our own scripts for the force constants, the four-phonon rates and the isotopes' scattering", "known_error": "In our test of r²SCAN near 300 K on 44 crystals that are bonded in three dimensions, it lay typically 13% above single crystals' measured values and 50% above polycrystals', and one in ten was off by a factor of 2. Our first tests had four-phonon rates from the quartic constants alone. With this record's method, on r²SCAN's or r²SCAN+rVV10's forces from the DFT code, 68 crystals' conductivities near 300 K lay a median of 12% above their measured values, and missed them by a factor of 1.3 on average. Most of those have no molecular ion."}, "notes": ["The crystal is taken as perfectly ordered, and any mixing of its elements on one kind of site, as in a solid solution, would usually lower the conductivity, and greatly if their masses differ widely.", "The conductivity is a mean over directions, for the perfect lattice as it is at 0 K, whether or not that survives to this temperature.", "The force constants were fitted to the forces in 58 randomly displaced supercells, with Born charges found by perturbation theory with r²SCAN.", "The strongest bonds set the cubic forces' share, which says little of a loosely held atom.", "The carriers' medians are weighted by the heat that each mode carries, and that of the free path needn't be the product of the other two. These medians follow whichever modes still carry the heat, so more scattering can raise them.", "Branches are counted from the lowest at each wavevector.", "The phonons' mesh has 275 wavevectors, and a listed mode's share of the heat is that of all its equivalent wavevectors together. The modes nearest Γ also stand for the longer waves that the mesh misses, so their shares, and those of the lowest frequencies, depend on the mesh.", "Tunnelling between branches is in the conductivity, and is left out of the shares of the heat and of the medians.", "An element's sites are numbered in the order in which the structure lists them.", "Wavevectors q are in the reciprocal axes of the conventional cell.", "The remaining notes are on the crystal's structure and ground state.", "The gap in r²SCAN is typically 20 to 30% too narrow, by our tests."], "structure": {"cell": {"a": 10.607, "b": 4.192, "c": 10.536}, "sites": [["Ba", "4c", 0.0287, 0.25, 0.1654], ["Ba", "4c", 0.1777, 0.25, 0.5144], ["B", "4c", 0.2226, 0.25, 0.8299], ["N", "4c", 0.1422, 0.25, 0.9293], ["N", "4c", 0.3111, 0.25, 0.7397], ["F", "4c", 0.4495, 0.25, 0.0949]], "relaxed_in": "r²SCAN", "starting_structure": "a guess, made by putting other elements into another crystal's structure, and relaxing or resizing it with learned potentials"}, "values": {"conductivity_W_per_m_K": 2.0, "conductivity_by_axis_W_per_m_K": {"a": 1.8, "b": 2.8, "c": 1.6}, "isotopically_pure_conductivity_W_per_m_K": 2.1, "conductivity_in_100_nm_grains_W_per_m_K": 1.6, "conductivity_by_axis_within_one_100_nm_grain_W_per_m_K": {"a": 1.3, "b": 2.3, "c": 1.2}, "frequency_below_which_heat_is_carried_in_100_nm_grains_cm-1": {"50%": 44, "90%": 104}, "percent_of_heat_by_the_lowest_three_branches_in_100_nm_grains": 43, "lattice_thermal_diffusivity_mm2_per_s": 1.2, "isochoric_heat_capacity_MJ_per_m3_K": 1.7, "heat_carriers": {"median_free_path_nm": 19, "median_speed_km_per_s": 1.9, "median_lifetime_ps": 10, "percent_of_heat_capacity_that_carries_half_the_heat": 1.2}, "frequency_below_which_heat_is_carried_cm-1": {"50%": 37, "90%": 94}, "percent_of_heat_by_frequency_cm-1": {"0 to 20": 16, "20 to 40": 38, "40 to 60": 19, "60 to 80": 12, "80 to 100": 7, "100 to 120": 3, "120 to 140": 2, "over 140": 4}, "percent_of_heat_by_branch": {"1": 21, "2": 19, "3": 7, "4": 18, "5": 4, "6": 3, "7 to 72": 27}, "modes_that_carry_the_most_heat": [{"branch": 4, "at": "q = (1/5, 0, 0)", "equivalent_wavevectors": 2, "frequency_cm-1": 26, "speed_km_per_s": 4.0, "lifetime_ps": 32, "percent_of_heat": 3.3}, {"branch": 4, "at": "q = (0, 0, 1/5)", "equivalent_wavevectors": 2, "frequency_cm-1": 27, "speed_km_per_s": 4.1, "lifetime_ps": 30, "percent_of_heat": 3.2}, {"branch": 4, "at": "q = (0, 1/11, 0)", "equivalent_wavevectors": 2, "frequency_cm-1": 32, "speed_km_per_s": 4.3, "lifetime_ps": 22, "percent_of_heat": 3.1}, {"branch": 2, "at": "q = (0, 1/11, 1/5)", "equivalent_wavevectors": 4, "frequency_cm-1": 23, "speed_km_per_s": 2.4, "lifetime_ps": 37, "percent_of_heat": 2.6}, {"branch": 2, "at": "q = (1/5, 1/11, 0)", "equivalent_wavevectors": 4, "frequency_cm-1": 19, "speed_km_per_s": 1.9, "lifetime_ps": 58, "percent_of_heat": 2.5}, {"branch": 4, "at": "q = (1/5, 1/11, 0)", "equivalent_wavevectors": 4, "frequency_cm-1": 42, "speed_km_per_s": 4.1, "lifetime_ps": 12, "percent_of_heat": 2.4}, {"branch": 4, "at": "q = (0, 1/11, 1/5)", "equivalent_wavevectors": 4, "frequency_cm-1": 36, "speed_km_per_s": 3.7, "lifetime_ps": 15, "percent_of_heat": 2.4}, {"branch": 1, "at": "q = (1/5, 1/11, 1/5)", "equivalent_wavevectors": 8, "frequency_cm-1": 19, "speed_km_per_s": 1.9, "lifetime_ps": 30, "percent_of_heat": 2.3}], "heat_capacity_weighted_anharmonic_linewidth_percent_of_frequency": 3.0, "cubic_forces_at_classical_thermal_displacements_percent_of_harmonic": 19, "four_phonon_percent_of_heat_carrying_phonons_scattering": 11, "tunnelling_percent_of_conductivity": 12}, "ground_state": {"method": "r²SCAN", "program": "dft", "energy_above_hull_meV_per_atom": 0, "magnetic_order": "none"}, "notes_on_the_results": {"notes": ["The isotopes' scattering is by Tamura's formula, with each atom's density of modes from our own sum over 13,888 wavevectors, in place of phono3py's widths.", "The four-phonon rates are our own sum of the golden rule. Beside the quartic constants, their amplitude has the cubic ones in second order, which cancel much of the quartic term where stiff bonds swing.", "Resonances, which the three-phonon rates already count, are subtracted from the four-phonon ones, and a rate that then falls below zero is set to zero.", "The mean conductivity may not be converged, since in the relaxation-time approximation it changes by 11% between a coarser mesh of phonons and this one.", "The values along a and c are rough, since in the relaxation-time approximation they change by up to 24% between a coarser mesh of phonons and this one.", "The conductivity would be 13% higher without four-phonon scattering, and 2% lower in the relaxation-time approximation.", "Our own correction for the longest sound waves, which phono3py's mesh samples poorly, gives 12% of the conductivity.", "The grains' walls are taken to scatter every phonon. The conductivity in grains includes 0.24 W/(m K) of tunnelling, which was calculated again with the walls' scattering added to the modes' widths. The values by axis within one grain include tunnelling.", "Tunnelling isn't calculated again for the mean values without four-phonon scattering and with one isotope of each element, but is held at 0.24 W/(m K).", "By the fitted force constants, the lowest optical mode at Γ is 21 cm⁻¹, moving the atoms mostly along b, with 81% of its kinetic energy on Ba (50% on Ba1 and 31% on Ba2) and 16% on N; and the lowest mode of the waves that double the cell, at q = (0, 0, 1/2), is 15 cm⁻¹, moving the atoms mostly along b, with 82% of its kinetic energy on Ba (44% on Ba1 and 38% on Ba2) and 11% on N. Under 40 cm⁻¹ the fit can be off by tens of cm⁻¹, and can hide a weak instability. A mode can be low because its atoms are heavy, so these shares needn't show which atom is held most loosely.", "A separate calculation of its harmonic spectrum, by frozen waves, found no imaginary mode at its own wavevectors."]}, "run_times": {"this_property": ["Drawing of randomly displaced supercells: 1 s on 4 vCPUs (AMD EPYC).", "r²SCAN single point, 8 runs: from 11 s (120 atoms, 1 k-point) to 52 s (120 atoms, 2×2×2 k-mesh) on 16 vCPUs (AMD EPYC), summing to 3.1 min.", "r²SCAN single point, 54 runs: from 8 s (72 atoms, 4 k-points) to 31 s (120 atoms, 4 k-points) on 16 vCPUs (AMD EPYC), summing to 15 min.", "r²SCAN DFPT permittivity and Born charges with their ground state (24 atoms, 32 k-points, further k-points of its own for the field's response): 25 s on 16 vCPUs (AMD EPYC).", "phono3py and our own script, phonon Boltzmann transport with three-phonon scattering and randomly sampled four-phonon processes, after a fit of force constants to given forces (24 atoms, 275 three-phonon q-points): 11 min on 16 vCPUs (Intel Xeon).", "Together these used 7.8 vCPU-hours."]}}